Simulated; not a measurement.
{"formula": "Zr5TiIr6", "space_group": "C2/m", "property": "plasma frequency and Fermi velocity", "method": {"name": "r²SCAN", "program": "The DFT code and BoltzTraP2 26.3.1", "known_error": "In our tests on 28 metals, its plasma frequencies missed the measured ones by 13% in the median and were mostly too high, most of all in the magnets Fe and FeSn, at 1.7 and 2.6 times the measured."}, "notes": ["BoltzTraP2 interpolated the bands from 5878 irreducible k-points. The sums over the Fermi surface are at 300 K, without spin–orbit coupling. The plasma frequency is Drude's, unscreened. All electrons are taken to have one mean free path λ, which isn't calculated. Correlations that make electrons heavier are left out."], "structure": {"cell": {"a": 15.381, "b": 4.389, "c": 6.446, "beta": 102.08}, "sites": [["Zr", "2a", 0, 0, 0], ["Zr", "4i", 0.3261, 0, 0.4133], ["Zr", "4i", 0.3245, 0, 0.912], ["Ti", "2c", 0, 0, 0.5], ["Ir", "4i", 0.1413, 0, 0.3257], ["Ir", "4i", 0.1418, 0, 0.8159], ["Ir", "4i", 0.4998, 0, 0.2645]], "relaxed_in": "r²SCAN", "starting_structure": "a guess, made by putting other elements into another crystal's structure, and relaxing or resizing it with learned potentials"}, "values": {"plasma_frequency_eV": 3.52, "rms_fermi_velocity_1e5_m_per_s": 5.14, "resistivity_times_mean_free_path_1e-16_ohm_m2": 21.3, "lowest_plasma_frequency_eV": 2.39, "highest_plasma_frequency_eV": 4.03, "resistivity_times_mean_free_path_along_best_axis_1e-16_ohm_m2": 16.1, "resistivity_times_mean_free_path_along_worst_axis_1e-16_ohm_m2": 47.3}, "ground_state": {"method": "r²SCAN", "program": "dft", "energy_above_hull_meV_per_atom": 4, "magnetic_order": "none"}, "notes_on_the_results": {"notes": ["The plasma frequency is 4.03 eV along c, 3.90 along b and 2.39 normal to the bc plane, with a root mean square of 3.52. On their own k-mesh, these sums have 0.32 states per eV and atom at the Fermi level.", "The resistivity times λ is 16.1 × 10⁻¹⁶ Ω m² along c, 17.4 along b and 47.3 normal to the bc plane, with a harmonic mean of 21.3."]}, "run_times": {"this_property": ["r²SCAN single point with band energies, 16 runs (12 atoms, 225 k-points): from 16 s (bands at 104 k-points) to 43 s (bands at 980 k-points) on 16 vCPUs, summing to 8.6 min.", "BoltzTraP2, band interpolation and Boltzmann transport, 4 runs (12 atoms, 8 bands): from 4 s (104 irreducible k-points) to 25 s (2,093 irreducible k-points) on 4 vCPUs (AMD EPYC), summing to 38 s.", "BoltzTraP2, band interpolation and Boltzmann transport (12 atoms, 8 bands, 5,878 irreducible k-points): 88 s on 32 vCPUs (AMD EPYC).", "Together these used 3.1 vCPU-hours."]}}